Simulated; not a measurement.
{"material": "P6₃/mmc Cd(0001) on P-3m1 CaZn₂P₂(0001)", "family": "metals on semiconductors and insulators", "design": {"substrate": "CaZn2P2", "film": "Cd", "fit": 1}, "method": "One abrupt interface between two stoichiometric slabs in vacuum, at 0 K, with the film strained to the substrate. Indices are on the axes of each space group's standard setting. Each crystal was relaxed beforehand in r²SCAN+rVV10 in VASP. The learned potential PET-MAD ranked its faces and endings, and with D3 chose the arrangement, and but for magnetic metals and some other magnets set the film's thinning and inner displacements and each slab's far face, which DFT holds as they are. r²SCAN+rVV10 in our DFT code (PAW, 480 eV, dipole correction) relaxed up to 6 Å on each side of the interface, and the same atoms of each slab alone, for up to three pairs of endings. The values are those of the pair with the highest work of separation less the cost of its two cuts, which is the potential's less what the bare slabs gain in DFT. Band edges are those of the unstrained bulk crystals in HSE06, plus any spin–orbit shift from r²SCAN in VASP, lined up by the atoms' potentials in each slab's middle, and followed to the interface along any field there.", "check_against_measurements": {"summary": "The barriers were compared with published measurements on 249 pairs, whatever face was measured and with a pair's two barriers related by its measured gap, and were 0.45 eV off for electrons and 0.53 for holes (root mean square), with the largest misses on wide gaps. Their differences between two substrates under one metal beat predicting none, though for electrons only narrowly without the gaps of over 5 eV, but those between two metals on one substrate didn't: they were 0.44 eV off against 0.38, though 70% of those measured at 0.2 eV or more had the right sign. The works were compared with those of 62 pairs, mostly from liquid drops on ceramics or glass and then raised by 28% (the median by which the solid metals' calculated surface energies exceed their liquids' measured surface tensions), and were 0.76 J/m² too high on average, most of all on nitrides, SiC and diamond, and their differences were worse than predicting none (1.04 against 0.54 J/m²). The dipole is unchecked. Where two metals' barriers were calculated to differ by 0.65 eV or more, the measured difference was typically a third of that, so a ranking of metals is the calculation's, and may not hold in real contacts. The 25 electron barriers that were calculated at 0.6 eV or less, with 1.5 eV or more for holes, were 0.5 eV too low on average. About a fifth of the library was added after this comparison: most of its magnets, ordered alloys and semimetals, every crystal of over 24 atoms, and those with Pr, Nd or a noble gas. Eleven electron barriers with those metals, seven of them Cr's, were then 0.77 eV off, or 0.43 without Cr on BN, which was 2.2 eV too low. Three more were stopped unfinished.", "properties": {"electron barrier": {"bar": "missed, with an error in a change of substrate of 0.63 eV, against a bar of 0.40 and 1.31 for predicting no change", "least_change_taken_as_resolved": "0.65 eV"}, "hole barrier": {"bar": "missed, with an error in a change of substrate of 0.80 eV, against a bar of 0.40 and 1.71 for predicting no change", "least_change_taken_as_resolved": "0.8 eV"}}, "failed": {"a barrier's change between two metals on one substrate": "an error of 0.44 eV, against a bar of 0.40 and 0.38 for predicting no change", "work of separation": "an error in a change of 1.04 J/m², against a bar of 0.45 and 0.54 for predicting no change"}}, "known_limit": "Against measurements of liquid metals on crystals with a gap, this method's works of separation did worse than predicting no change. They are those of ideal, clean faces, and can be many times the measured ones, above all on diamond, SiC and nitrides.", "warnings": ["Nothing tests how far the two crystals would react in time, or whether this interface could be grown. Other faces, endings or oxygen contents can give very different values."], "substrate": {"formula": "CaZn2P2", "space_group": "P-3m1", "lattice_lengths_A": [4.004, 4.004, 6.79], "face": "(0001)", "cells_in_the_ending": 1, "outer_planes_before_relaxing": "Zn, P at 0.7 Å, Ca at 2.5 Å", "on_the_relaxed_bare_face": "each element's outermost atom lies at a depth of 0.0 Å for Zn, 0.4 Å for P and 2.3 Å for Ca", "hse06_gap_eV": 1.5, "r2scan_rvv10_gap_without_spin_orbit_coupling_eV": 1.08, "spin_orbit_coupling_included": true, "bare_ionisation_energy_eV": 4.84, "bare_electron_affinity_eV": 3.34}, "film": {"formula": "Cd", "space_group": "P6_3/mmc", "lattice_lengths_A": [2.981, 2.981, 5.549], "face": "(0001)", "cells_in_the_ending": 1, "outer_planes_before_relaxing": "Cd, Cd at 2.8 Å", "note": "The lattice lengths are the unstrained crystal's, and the bare levels the strained film's.", "bare_work_function_eV": 3.95}, "fit": "7 cells of Cd(0001) on 4 of CaZn₂P₂(0001), with [41-50] along [11-20], in 55.5 Å² and 115 atoms; the film is strained by +1.5% and +1.5% in the plane and −3.6% along its normal", "values": {"electron_barrier_eV": 1.05, "hole_barrier_eV": 0.44, "work_of_separation_J_per_m2": 0.73, "shortest_distance_across_A": 2.74, "interface_dipole_eV": -0.45}, "standard_errors": {}, "definitions": {"electron_barrier_eV": "The substrate's conduction edge less the Fermi level.", "hole_barrier_eV": "The Fermi level less the substrate's valence edge.", "work_of_separation_J_per_m2": "The energy to part the interface into two relaxed slabs, with the film still strained.", "shortest_distance_across_A": "The shortest distance between an atom of the substrate and one of the film.", "interface_dipole_eV": "How far joining raises the film's levels against the substrate's, from where a common vacuum level puts them."}, "search": ["the learned potential PET-MAD, with D3's dispersion, relaxed 32 placings, and has a work of separation of 0.81 J/m² for this one", "CaZn₂P₂ ends, before relaxing and in one cell of its face, in Zn, P at 0.7 Å, Ca at 2.5 Å", "Cd ends, before relaxing and in one cell of its face, in Cd, Cd at 2.8 Å"], "other_endings": [], "bonding": "shortest distance across 2.74 Å (Cd–P, the film's atom first); contacts within 1.17 times their covalent radii and 0.7 Å of both atoms' shortest: Cd–P 1.8 per nm² at 2.74 Å, Cd–Zn 12.6 per nm² at 2.83–3.10 Å", "structure": {"cell_A": [[8.007, 0.0, 0.0], [-4.004, 6.935, 0.0], [0.0, 0.0, 51.84]], "symbols": "Zn P Ca P Zn Zn P Ca P Zn Zn P Ca P Zn Zn P Ca P Zn Zn P Ca P Zn Zn P Ca P Zn Zn P Ca P Zn Zn P Ca P Zn Zn P Ca P Zn Zn P Ca P Zn Zn P Ca P Zn Zn P Ca P Zn Zn P Ca P Zn Zn P Ca P Zn Zn P Ca P Zn Zn P Ca P Zn Cd Cd Cd Cd Cd Cd Cd Cd Cd Cd Cd Cd Cd Cd Cd Cd Cd Cd Cd Cd Cd Cd Cd Cd Cd Cd Cd Cd Cd Cd Cd Cd Cd Cd Cd", "substrate_atoms": 80, "positions_from_the_learned_potential_A": [[2.0, 1.16, 6.77], [-0.0, 2.31, 7.12], [4.0, 6.93, 9.04], [2.0, 1.16, 10.81], [0.0, 2.31, 11.5], [2.0, 1.16, 13.31], [0.0, 2.31, 14.02], [0.0, 0.0, 15.8], [2.0, 1.16, 17.59], [0.0, 2.31, 18.29], [2.0, 1.16, 20.1], [0.0, 2.31, 20.81], [0.0, 0.0, 22.59], [2.0, 1.16, 24.38], [0.0, 2.31, 25.08], [2.0, 1.16, 26.89], [-0.0, 2.31, 27.59], [3.97, 6.92, 29.37], [2.0, 1.15, 31.12], [-0.02, 2.29, 31.8], [-0.0, 4.62, 6.77], [-2.0, 5.78, 7.12], [6.0, 3.47, 9.04], [-0.0, 4.62, 10.81], [-2.0, 5.78, 11.5], [0.0, 4.62, 13.31], [-2.0, 5.78, 14.02], [-2.0, 3.47, 15.8], [0.0, 4.62, 17.59], [-2.0, 5.78, 18.29], [0.0, 4.62, 20.1], [-2.0, 5.78, 20.81], [-2.0, 3.47, 22.59], [0.0, 4.62, 24.38], [-2.0, 5.78, 25.08], [0.0, 4.62, 26.89], [-2.0, 5.78, 27.59], [6.01, 3.46, 29.39], [0.02, 4.61, 31.21], [-1.98, 5.77, 31.78], [6.0, 1.16, 6.77], [4.0, 2.31, 7.12], [-0.0, 6.93, 9.04], [6.01, 1.16, 10.81], [4.0, 2.31, 11.5], [6.01, 1.16, 13.31], [4.0, 2.31, 14.02], [4.0, 0.0, 15.8], [6.01, 1.16, 17.59], [4.0, 2.31, 18.29], [6.01, 1.16, 20.1], [4.0, 2.31, 20.81], [4.0, 0.0, 22.59], [6.01, 1.16, 24.38], [4.0, 2.31, 25.08], [6.01, 1.16, 26.89], [4.0, 2.31, 27.59], [0.02, 6.91, 29.37], [5.99, 1.14, 31.2], [4.0, 2.34, 31.79], [4.0, 4.62, 6.77], [2.0, 5.78, 7.12], [2.0, 3.47, 9.04], [4.0, 4.62, 10.81], [2.0, 5.78, 11.5], [4.0, 4.62, 13.31], [2.0, 5.78, 14.02], [2.0, 3.47, 15.8], [4.0, 4.62, 17.59], [2.0, 5.78, 18.29], [4.0, 4.62, 20.1], [2.0, 5.78, 20.81], [2.0, 3.47, 22.59], [4.0, 4.62, 24.38], [2.0, 5.78, 25.08], [4.0, 4.62, 26.89], [2.0, 5.78, 27.58], [2.01, 3.5, 29.37], [4.0, 4.65, 31.21], [2.0, 5.78, 31.89], [0.32, 6.17, 45.07], [2.04, 5.84, 42.33], [0.32, 6.17, 39.7], [2.04, 5.83, 37.12], [0.31, 6.17, 34.38], [-2.54, 5.18, 45.07], [-0.82, 4.85, 42.33], [-2.54, 5.18, 39.7], [-0.79, 4.84, 37.08], [-2.51, 5.19, 34.51], [-0.25, 3.19, 45.07], [1.47, 2.86, 42.33], [-0.25, 3.19, 39.7], [1.49, 2.84, 37.02], [-0.27, 3.16, 34.48], [2.61, 4.18, 45.07], [4.33, 3.85, 42.33], [2.61, 4.18, 39.7], [4.32, 3.88, 37.07], [2.61, 4.18, 34.32], [4.9, 2.2, 45.07], [6.61, 1.87, 42.33], [4.9, 2.2, 39.7], [6.6, 1.85, 37.07], [4.85, 2.22, 34.51], [7.19, 0.22, 45.07], [-3.11, 6.83, 42.33], [7.19, 0.22, 39.7], [-3.11, 6.86, 37.04], [7.18, 0.24, 34.31], [2.04, 1.21, 45.07], [3.75, 0.88, 42.33], [2.04, 1.21, 39.7], [3.72, 0.88, 37.06], [2.03, 1.19, 33.9]], "relaxed_positions_A": [[2.0, 1.16, 6.77], [-0.0, 2.31, 7.12], [4.0, 6.93, 9.04], [2.0, 1.16, 10.81], [0.0, 2.31, 11.5], [2.0, 1.16, 13.31], [0.0, 2.31, 14.02], [0.0, 0.0, 15.8], [2.0, 1.16, 17.59], [0.0, 2.31, 18.29], [2.0, 1.16, 20.1], [0.0, 2.31, 20.81], [0.0, 0.0, 22.59], [2.0, 1.16, 24.38], [0.0, 2.31, 25.08], [2.0, 1.16, 26.89], [0.0, 2.31, 27.59], [3.98, 6.93, 29.37], [2.0, 1.16, 31.14], [-0.01, 2.31, 31.79], [-0.0, 4.62, 6.77], [-2.0, 5.78, 7.12], [6.0, 3.47, 9.04], [-0.0, 4.62, 10.81], [-2.0, 5.78, 11.5], [0.0, 4.62, 13.31], [-2.0, 5.78, 14.02], [-2.0, 3.47, 15.8], [0.0, 4.62, 17.59], [-2.0, 5.78, 18.29], [0.0, 4.62, 20.1], [-2.0, 5.78, 20.81], [-2.0, 3.47, 22.59], [0.0, 4.62, 24.38], [-2.0, 5.78, 25.08], [0.0, 4.62, 26.89], [-2.0, 5.78, 27.59], [6.01, 3.47, 29.38], [-0.0, 4.63, 31.21], [-1.99, 5.78, 31.79], [6.0, 1.16, 6.77], [4.0, 2.31, 7.12], [-0.0, 6.93, 9.04], [6.01, 1.16, 10.81], [4.0, 2.31, 11.5], [6.01, 1.16, 13.31], [4.0, 2.31, 14.02], [4.0, 0.0, 15.8], [6.01, 1.16, 17.59], [4.0, 2.31, 18.29], [6.01, 1.16, 20.1], [4.0, 2.31, 20.81], [4.0, 0.0, 22.59], [6.01, 1.16, 24.38], [4.0, 2.31, 25.08], [6.01, 1.16, 26.89], [4.01, 2.31, 27.59], [0.02, 6.92, 29.37], [5.99, 1.16, 31.23], [4.01, 2.33, 31.79], [4.0, 4.62, 6.77], [2.0, 5.78, 7.12], [2.0, 3.47, 9.04], [4.0, 4.62, 10.81], [2.0, 5.78, 11.5], [4.0, 4.62, 13.31], [2.0, 5.78, 14.02], [2.0, 3.47, 15.8], [4.0, 4.62, 17.59], [2.0, 5.78, 18.29], [4.0, 4.62, 20.1], [2.0, 5.78, 20.81], [2.0, 3.47, 22.59], [4.0, 4.62, 24.38], [2.0, 5.78, 25.08], [4.0, 4.62, 26.89], [2.01, 5.78, 27.58], [2.01, 3.49, 29.37], [3.99, 4.65, 31.23], [1.99, 5.8, 31.85], [0.32, 6.15, 45.24], [2.04, 5.82, 42.5], [0.32, 6.15, 39.87], [2.03, 5.84, 37.27], [0.31, 6.12, 34.32], [-2.54, 5.16, 45.24], [-0.82, 4.83, 42.5], [-2.54, 5.16, 39.87], [-0.8, 4.84, 37.15], [-2.52, 5.18, 34.54], [-0.25, 3.18, 45.24], [1.46, 2.85, 42.5], [-0.25, 3.18, 39.87], [1.48, 2.85, 37.2], [-0.23, 3.16, 34.48], [2.61, 4.17, 45.24], [4.32, 3.84, 42.5], [2.61, 4.17, 39.87], [4.29, 3.89, 37.15], [2.67, 4.16, 34.18], [4.9, 2.19, 45.24], [6.61, 1.86, 42.5], [4.9, 2.19, 39.87], [6.58, 1.84, 37.12], [4.85, 2.19, 34.52], [7.18, 0.21, 45.24], [-3.11, 6.81, 42.5], [7.18, 0.21, 39.87], [-3.11, 6.86, 37.15], [7.16, 0.23, 34.3], [2.04, 1.2, 45.24], [3.75, 0.87, 42.5], [2.04, 1.2, 39.87], [3.72, 0.87, 37.17], [2.02, 1.19, 33.88]], "largest_force_eV_per_A": 0.048}, "run_times": ["structure search with the learned potential PET-MAD and D3 (115 atoms): 102 s on 16 vCPUs (AMD EPYC).", "r²SCAN+rVV10 potentials and edges of a bulk crystal in our DFT code (5 atoms): 6 s on 16 vCPUs (AMD EPYC).", "HSE06 band edges of a bulk crystal in our DFT code (5 atoms): 8 s on 16 vCPUs (AMD EPYC).", "r²SCAN+rVV10 relaxation of a slab in our DFT code, 3 runs (35 to 115 atoms): 26 to 217 s each on 16 vCPUs (Intel Xeon).", "r²SCAN+rVV10 single point of a slab in our DFT code (115 atoms): 249 s on 60 vCPUs (Intel Xeon).", "r²SCAN+rVV10 single point of a slab in our DFT code, 2 runs (35 to 80 atoms): 44 to 269 s each on 16 vCPUs (Intel Xeon)."]}